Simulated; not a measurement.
{"material": "Pm-3m LaMg(110) on R-3m Bi₂Te₃(0001)", "family": "metals on semiconductors and insulators", "design": {"substrate": "Bi2Te3", "film": "LaMg", "fit": 1}, "method": "One abrupt interface between two stoichiometric slabs in vacuum, at 0 K, with the film strained to the substrate. Indices are on the axes of each space group's standard setting. Each crystal was relaxed beforehand in r²SCAN+rVV10 in VASP. The learned potential PET-MAD ranked its faces and endings, and with D3 chose the arrangement, and but for magnetic metals and some other magnets set the film's thinning and inner displacements and each slab's far face, which DFT holds as they are. r²SCAN+rVV10 in our DFT code (PAW, 480 eV, dipole correction) relaxed up to 6 Å on each side of the interface, and the same atoms of each slab alone, for up to three pairs of endings. The values are those of the pair with the highest work of separation less the cost of its two cuts, which is the potential's less what the bare slabs gain in DFT. Band edges are those of the unstrained bulk crystals in HSE06, plus any spin–orbit shift, lined up by the atoms' potentials in each slab's middle, and followed to the interface along any field there. The spin–orbit shifts of Bi₂Te₃ are HSE06's own, on that build. They're how far the whole zone's edges move, against the mean potential, when the coupling is turned on.", "check_against_measurements": {"summary": "The barriers were compared with published measurements on 249 pairs, whatever face was measured and with a pair's two barriers related by its measured gap, and were 0.45 eV off for electrons and 0.53 for holes (root mean square), with the largest misses on wide gaps. Their differences between two substrates under one metal beat predicting none, though for electrons only narrowly without the gaps of over 5 eV, but those between two metals on one substrate didn't: they were 0.44 eV off against 0.38, though 70% of those measured at 0.2 eV or more had the right sign. The works were compared with those of 62 pairs, mostly from liquid drops on ceramics or glass and then raised by 28% (the median by which the solid metals' calculated surface energies exceed their liquids' measured surface tensions), and were 0.76 J/m² too high on average, most of all on nitrides, SiC and diamond, and their differences were worse than predicting none (1.04 against 0.54 J/m²). The dipole is unchecked. Where two metals' barriers were calculated to differ by 0.65 eV or more, the measured difference was typically a third of that, so a ranking of metals is the calculation's, and may not hold in real contacts. The 25 electron barriers that were calculated at 0.6 eV or less, with 1.5 eV or more for holes, were 0.5 eV too low on average. About a fifth of the library was added after this comparison: most of its magnets, ordered alloys and semimetals, every crystal of over 24 atoms, and those with Pr, Nd or a noble gas. Eleven electron barriers with those metals, seven of them Cr's, were then 0.77 eV off, or 0.43 without Cr on BN, which was 2.2 eV too low. Three more were stopped unfinished.", "properties": {"electron barrier": {"bar": "missed, with an error in a change of substrate of 0.63 eV, against a bar of 0.40 and 1.31 for predicting no change", "least_change_taken_as_resolved": "0.65 eV"}, "hole barrier": {"bar": "missed, with an error in a change of substrate of 0.80 eV, against a bar of 0.40 and 1.71 for predicting no change", "least_change_taken_as_resolved": "0.8 eV"}}, "failed": {"a barrier's change between two metals on one substrate": "an error of 0.44 eV, against a bar of 0.40 and 0.38 for predicting no change", "work of separation": "an error in a change of 1.04 J/m², against a bar of 0.45 and 0.54 for predicting no change"}}, "known_limit": "Against measurements of liquid metals on crystals with a gap, this method's works of separation did worse than predicting no change. They are those of ideal, clean faces, and can be many times the measured ones, above all on diamond, SiC and nitrides. Our DFT code often warns that a k-mesh, which is shifted off Γ, lacks the crystal's symmetry. For 107 bulk crystals with that warning, the HSE06 gaps were within 0.1 eV of VASP's. Its effect on the slabs is untested.", "warnings": ["Nothing tests how far the two crystals would react in time, or whether this interface could be grown. Other faces, endings or oxygen contents can give very different values."], "caution": "Some of these results are doubtful; see the notes after them.", "substrate": {"formula": "Bi2Te3", "space_group": "R-3m", "lattice_lengths_A": [4.393, 4.393, 31.582], "face": "(0001)", "cells_in_the_ending": 1, "outer_planes_before_relaxing": "Te, Bi at 1.7 Å", "on_the_relaxed_bare_face": "each element's outermost atom lies at a depth of 0.0 Å for Te and 1.7 Å for Bi", "hse06_gap_eV": 0.08, "r2scan_rvv10_gap_without_spin_orbit_coupling_eV": 0.72, "spin_orbit_coupling_included": true, "bare_ionisation_energy_eV": 5.3, "bare_electron_affinity_eV": 5.21}, "film": {"formula": "LaMg", "space_group": "Pm-3m", "lattice_lengths_A": [3.963, 3.963, 3.963], "face": "(110)", "cells_in_the_ending": 1, "outer_planes_before_relaxing": "LaMg, LaMg at 2.8 Å", "on_the_relaxed_bare_face": "each element's outermost atom lies at a depth of 0.0 Å for La and 0.3 Å for Mg", "note": "The lattice lengths are the unstrained crystal's, and the bare levels the strained film's.", "bare_work_function_eV": 3.16}, "fit": "4 cells of LaMg(110) on 5 of Bi₂Te₃(0001), with [001] along [10-10], in 83.6 Å² and 115 atoms; the film is strained by −2.0% and −4.0% in the plane and +2.3% along its normal", "values": {"electron_barrier_eV": null, "hole_barrier_eV": null, "work_of_separation_J_per_m2": 1.46, "shortest_distance_across_A": 2.66, "interface_dipole_eV": null}, "standard_errors": {"electron_barrier_eV": null, "hole_barrier_eV": null, "interface_dipole_eV": null}, "definitions": {"electron_barrier_eV": "The substrate's conduction edge less the Fermi level.", "hole_barrier_eV": "The Fermi level less the substrate's valence edge.", "work_of_separation_J_per_m2": "The energy to part the interface into two relaxed slabs, with the film still strained.", "shortest_distance_across_A": "The shortest distance between an atom of the substrate and one of the film.", "interface_dipole_eV": "How far joining raises the film's levels against the substrate's, from where a common vacuum level puts them.", "standard_errors": "Rough allowances for tied endings, a field in a slab, charge in r²SCAN's bands or a semimetal's gap on the k-mesh. They aren't statistical, and leave out the method's own error."}, "search": ["the learned potential PET-MAD, with D3's dispersion, relaxed 32 placings, and has a work of separation of 1.52 J/m² for this one", "Bi₂Te₃ ends, before relaxing and in one cell of its face, in Te, Bi at 1.7 Å", "LaMg ends, before relaxing and in one cell of its face, in LaMg, LaMg at 2.8 Å"], "other_endings": [], "bonding": "shortest distance across 2.66 Å (Mg–Te, the film's atom first); contacts within 1.17 times their covalent radii and 0.7 Å of both atoms' shortest: Mg–Te 3.6 per nm² at 2.66–3.08 Å, La–Te 12.0 per nm² at 3.18–3.52 Å", "structure": {"cell_A": [[0.0, 7.609, 0.0], [-10.983, -3.805, 0.0], [0.0, 0.0, 57.6]], "symbols": "Te Bi Te Bi Te Te Bi Te Bi Te Te Bi Te Bi Te Te Bi Te Bi Te Te Bi Te Bi Te Te Bi Te Bi Te Te Bi Te Bi Te Te Bi Te Bi Te Te Bi Te Bi Te Te Bi Te Bi Te Te Bi Te Bi Te Te Bi Te Bi Te Te Bi Te Bi Te Te Bi Te Bi Te Te Bi Te Bi Te La Mg La Mg La Mg La Mg La Mg La Mg La Mg La Mg La Mg La Mg La Mg La Mg La Mg La Mg La Mg La Mg La Mg La Mg La Mg La Mg", "substrate_atoms": 75, "positions_from_the_learned_potential_A": [[-8.78, 0.0, 7.3], [-6.58, 1.27, 9.0], [-8.78, 2.54, 11.07], [-8.79, 0.0, 13.1], [-6.59, 1.27, 14.82], [-8.79, 2.54, 17.84], [-6.59, 3.8, 19.55], [-6.59, 1.27, 21.59], [-8.79, 2.54, 23.63], [-6.59, 3.8, 25.35], [-6.59, 1.27, 28.36], [-8.79, 2.54, 30.08], [-8.85, -0.11, 32.16], [-6.4, 1.24, 34.11], [-8.71, 2.6, 36.26], [-4.39, 0.0, 7.3], [-2.19, 1.27, 9.0], [-4.39, 2.54, 11.07], [-4.39, 0.0, 13.1], [-2.2, 1.27, 14.82], [-4.39, 2.54, 17.84], [-2.2, 3.8, 19.55], [-2.2, 1.27, 21.59], [-4.39, 2.54, 23.63], [-2.2, 3.8, 25.35], [-2.2, 1.27, 28.36], [-4.39, 2.54, 30.08], [-4.42, 0.02, 32.05], [-3.48, 1.93, 34.62], [-4.52, 2.84, 37.25], [-6.58, 3.81, 7.3], [-4.39, 5.08, 9.0], [-6.59, -1.26, 11.07], [-6.59, 3.8, 13.1], [-4.39, 5.07, 14.82], [-6.59, -1.27, 17.84], [-4.39, -0.0, 19.55], [-4.39, 5.07, 21.59], [-6.59, -1.27, 23.63], [-4.39, -0.0, 25.35], [-4.39, 5.07, 28.36], [-6.59, -1.27, 30.08], [-6.69, 3.82, 32.26], [-4.26, 4.87, 34.01], [-6.48, -1.31, 35.94], [-10.98, -3.8, 7.3], [-8.78, -2.53, 9.0], [-10.98, -1.26, 11.07], [-10.98, -3.8, 13.1], [-8.79, -2.54, 14.82], [-10.98, -1.27, 17.84], [-8.79, -0.0, 19.55], [-8.79, -2.54, 21.59], [-10.98, -1.27, 23.63], [-8.79, -0.0, 25.35], [-8.79, -2.54, 28.36], [-0.0, 2.54, 30.08], [-10.98, 3.77, 32.27], [-8.84, -2.48, 34.18], [-10.94, -1.18, 36.45], [-2.19, 3.81, 7.3], [-10.98, 1.27, 9.0], [-2.19, 6.34, 11.07], [-2.2, 3.8, 13.1], [-0.0, 5.07, 14.82], [-2.2, 6.34, 17.84], [-0.0, 7.61, 19.55], [-0.0, 5.07, 21.59], [-2.2, 6.34, 23.63], [-0.0, 7.61, 25.35], [-10.98, 1.27, 28.36], [-2.2, 6.34, 30.08], [-2.05, 3.89, 32.12], [-10.94, 1.33, 34.11], [-2.2, 6.2, 35.92], [-7.18, 0.62, 50.3], [-4.44, -1.28, 50.27], [-4.44, 0.62, 47.51], [-7.18, -1.28, 47.54], [-7.18, 0.62, 44.67], [-4.44, -1.28, 44.67], [-4.48, 0.45, 42.14], [-7.23, -1.21, 41.42], [-7.03, 0.76, 38.37], [-4.46, -1.14, 39.41], [-1.69, 0.62, 50.3], [-9.93, 2.52, 50.27], [-9.93, -3.18, 47.51], [-1.69, 6.33, 47.54], [-1.69, 0.62, 44.67], [-9.93, 2.52, 44.67], [-9.93, -3.19, 41.84], [-1.72, 6.45, 41.36], [-2.0, 0.8, 38.15], [-9.97, 2.64, 39.04], [-7.18, 4.42, 50.3], [-4.44, 2.52, 50.27], [-4.44, 4.43, 47.51], [-7.18, 2.52, 47.54], [-7.18, 4.43, 44.67], [-4.44, 2.52, 44.67], [-4.46, 4.56, 42.08], [-7.13, 2.49, 41.52], [-7.03, 4.44, 38.52], [-4.45, 2.38, 39.88], [-1.69, 4.42, 50.3], [-9.93, -1.28, 50.27], [-9.93, 0.62, 47.51], [-1.69, 2.52, 47.54], [-1.69, 4.43, 44.67], [-9.93, -1.28, 44.67], [-9.98, 0.67, 41.83], [-1.76, 2.45, 41.47], [-1.89, 4.41, 38.54], [-9.99, -1.3, 39.15]], "relaxed_positions_A": [[-8.78, 0.0, 7.3], [-6.58, 1.27, 9.0], [-8.78, 2.54, 11.07], [-8.79, 0.0, 13.1], [-6.59, 1.27, 14.82], [-8.79, 2.54, 17.84], [-6.59, 3.8, 19.55], [-6.59, 1.27, 21.59], [-8.79, 2.54, 23.63], [-6.59, 3.8, 25.35], [-6.59, 1.27, 28.36], [-8.79, 2.54, 30.08], [-8.85, -0.1, 32.18], [-6.39, 1.23, 34.12], [-8.73, 2.61, 36.23], [-4.39, 0.0, 7.3], [-2.19, 1.27, 9.0], [-4.39, 2.54, 11.07], [-4.39, 0.0, 13.1], [-2.2, 1.27, 14.82], [-4.39, 2.54, 17.84], [-2.2, 3.8, 19.55], [-2.2, 1.27, 21.59], [-4.39, 2.54, 23.63], [-2.2, 3.8, 25.35], [-2.2, 1.27, 28.36], [-4.39, 2.54, 30.08], [-4.42, -0.01, 32.04], [-3.49, 1.89, 34.68], [-4.5, 2.98, 37.25], [-6.58, 3.81, 7.3], [-4.39, 5.08, 9.0], [-6.59, -1.26, 11.07], [-6.59, 3.8, 13.1], [-4.39, 5.07, 14.82], [-6.59, -1.27, 17.84], [-4.39, 0.0, 19.55], [-4.39, 5.07, 21.59], [-6.59, -1.27, 23.63], [-4.39, 0.0, 25.35], [-4.39, 5.07, 28.36], [-6.59, -1.27, 30.08], [-6.65, 3.79, 32.21], [-4.25, 4.82, 33.97], [-6.46, -1.31, 35.9], [-10.98, -3.8, 7.3], [-8.78, -2.53, 9.0], [-10.98, -1.26, 11.07], [-10.98, -3.8, 13.1], [-8.79, -2.54, 14.82], [-10.98, -1.27, 17.84], [-8.79, 0.0, 19.55], [-8.79, -2.54, 21.59], [-10.98, -1.27, 23.63], [-8.79, 0.0, 25.35], [-8.79, -2.54, 28.36], [0.0, 2.54, 30.08], [-10.97, 3.77, 32.26], [-8.87, -2.48, 34.19], [-10.89, -1.16, 36.31], [-2.19, 3.81, 7.3], [-10.98, 1.27, 9.0], [-2.19, 6.34, 11.07], [-2.2, 3.8, 13.1], [0.0, 5.07, 14.82], [-2.2, 6.34, 17.84], [0.0, 7.61, 19.55], [0.0, 5.07, 21.59], [-2.2, 6.34, 23.63], [0.0, 7.61, 25.35], [-10.98, 1.27, 28.36], [-2.2, 6.34, 30.08], [-2.07, 3.87, 32.08], [-10.93, 1.32, 34.18], [-2.21, 6.16, 35.92], [-7.2, 0.61, 50.35], [-4.46, -1.3, 50.31], [-4.45, 0.61, 47.56], [-7.2, -1.3, 47.58], [-7.2, 0.61, 44.72], [-4.46, -1.29, 44.72], [-4.46, 0.42, 42.15], [-7.23, -1.2, 41.4], [-7.08, 0.77, 38.37], [-4.45, -1.08, 39.31], [-1.71, 0.61, 50.35], [-9.95, 2.51, 50.31], [-9.95, -3.2, 47.56], [-1.71, 6.31, 47.58], [-1.71, 0.61, 44.72], [-9.95, 2.51, 44.72], [-9.9, -3.18, 41.82], [-1.69, 6.46, 41.33], [-1.93, 0.84, 38.11], [-9.98, 2.65, 39.05], [-7.2, 4.41, 50.35], [-4.46, 2.51, 50.31], [-4.45, 4.41, 47.56], [-7.2, 2.51, 47.58], [-7.2, 4.41, 44.72], [-4.46, 2.51, 44.72], [-4.44, 4.51, 42.07], [-7.12, 2.46, 41.5], [-7.07, 4.47, 38.55], [-4.46, 2.28, 39.82], [-1.71, 4.41, 50.35], [-9.95, -1.3, 50.31], [-9.95, 0.61, 47.56], [-1.71, 2.51, 47.58], [-1.71, 4.41, 44.72], [-9.95, -1.29, 44.72], [-9.98, 0.64, 41.84], [-1.78, 2.43, 41.46], [-1.88, 4.43, 38.61], [-9.99, -1.28, 39.09]], "largest_force_eV_per_A": 0.022}, "notes_on_the_results": {"warnings": ["Spin–orbit coupling may close or invert Bi₂Te₃'s gap, so its edges may be out by a few tenths of an eV.", "The Fermi level has reached r²SCAN's own conduction band, whose carriers hold it back, so the barriers are less sure. The edges are read just behind the relaxed atoms.", "The joined cell has rearranged, moving an atom of Bi in Bi₂Te₃ by 1.5 Å, and another search could end elsewhere.", "In the joined cell, through much of the slab of LaMg, some distances between neighbours have changed by about 0.4 Å beyond any strain, so it may no longer have the structure that is named.", "The comparison with measurements had no search of the whole zone, and took every spin–orbit shift from r²SCAN, so it doesn't test how the edges of Bi₂Te₃ are found here."], "why_null": "Values of electron_barrier_eV, hole_barrier_eV and interface_dipole_eV that aren't known to be sound are left out."}, "run_times": ["structure search with the learned potential PET-MAD and D3 (115 atoms): 220 s on 16 vCPUs (AMD EPYC).", "r²SCAN+rVV10 potentials and edges of a bulk crystal in our DFT code (5 atoms): 7 s on 16 vCPUs (AMD EPYC).", "HSE06 band edges of a bulk crystal in our DFT code (5 atoms): 10 s on 16 vCPUs (AMD EPYC).", "r²SCAN+rVV10 relaxation of a slab in our DFT code, 3 runs (40 to 115 atoms): 39 to 467 s each on 16 vCPUs (AMD EPYC, Intel Xeon).", "r²SCAN+rVV10 single point of a slab in our DFT code (115 atoms): 506 s on 60 vCPUs (AMD EPYC).", "r²SCAN+rVV10 single point of a slab in our DFT code, 2 runs (40 to 75 atoms): 63 to 113 s each on 16 vCPUs (AMD EPYC, Intel Xeon).", "HSE06 band edges of Bi₂Te₃, at listed points and over the zone, in our DFT code (5 atoms): 14 s on 16 vCPUs (AMD EPYC).", "HSE06 band edges of Bi₂Te₃ over the zone, without and with spin–orbit coupling, each started from r²SCAN, in our DFT code (5 atoms): 174 s on 16 vCPUs (Intel Xeon)."]}